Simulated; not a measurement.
{"formula": "TaSeBr", "space_group": "C2/m", "property": "Bader charges", "method": {"name": "r²SCAN+rVV10, with Bader's analysis of the density", "program": "our DFT code", "known_error": "In our tests on over 100 crystals, our DFT code's and VASP's mean charges of an element differed by 0.01 e in the median, and by about 0.3 e at most, in perchlorates, where our DFT code's match a calculation with all the electrons."}, "notes": ["A Bader charge is not an oxidation state: in a salt it's usually smaller, and in an alloy it also counts how the atoms share the space.", "Our own script averages the atoms' charges, and gives any maximum of the density on a bond between two like atoms of a non-metal or metalloid to those atoms.", "Electrons between the atoms, as in an electride, count as an atom's unless the density has a maximum there.", "The values leave out spin–orbit coupling."], "values": {"mean_charges_e": {"Ta": 1.4, "Se": -0.8, "Br": -0.59}, "mean_basin_volumes_Å3": {"Ta": 14.3, "Se": 28.6, "Br": 27.4}}, "structure": {"cell": {"a": 14.409, "b": 3.397, "c": 6.243, "beta": 112.96}, "sites": [["Ta", "4i", 0.2452, 0, 0.3128], ["Se", "4i", 0.3928, 0, 0.7112], ["Br", "4i", 0.1418, 0, 0.8219]], "relaxed_in": "r²SCAN+rVV10", "starting_structure": "a guess, made by putting other elements into another crystal's structure, and relaxing or resizing it with learned potentials"}, "ground_state": {"method": "r²SCAN+rVV10", "program": "our DFT code", "energy_above_hull_meV_per_atom": 18, "magnetic_order": "none"}, "run_times": {"this_property": ["Our DFT code, r²SCAN+rVV10 single point with Bader charges (6 atoms, 648 k-points): 21 s on 16 vCPUs (Intel Xeon)."]}}